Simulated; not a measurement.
{"material": "Pnnm PtO₂(110) on Pmn2₁ Cu₂MgSiS₄(110)", "family": "junctions of semiconductors and insulators", "design": {"substrate": "Cu2MgSiS4", "film": "PtO2", "fit": 1}, "method": "One abrupt interface between two stoichiometric slabs in vacuum, at 0 K, with the film strained to the substrate. Indices are on the axes of each space group's standard setting. Each crystal was relaxed beforehand in r²SCAN+rVV10 in VASP. The learned potential PET-MAD ranked its faces and endings, and with D3 chose the arrangement, and but for magnetic metals and some other magnets set the film's thinning and inner displacements and each slab's far face, which DFT holds as they are. r²SCAN+rVV10 in our DFT code (PAW, 480 eV, dipole correction) relaxed up to 6 Å on each side of the interface, and the same atoms of each slab alone, for up to three pairs of endings. The values are those of the pair with the highest work of separation less the cost of its two cuts, which is the potential's less what the bare slabs gain in DFT. Band edges are those of the unstrained bulk crystals in HSE06, plus any spin–orbit shift from r²SCAN in VASP, lined up by the atoms' potentials in each slab's middle, and followed to the interface along any field there.", "check_against_measurements": {"summary": "The valence offsets were compared with published measurements on 103 pairs, whatever face was measured, and the conduction offsets on 40, many of them derived from measured gaps. They were 0.91 and 0.93 eV off (root mean square). Half of the valence offsets were within 0.38 eV, but 19 missed by over 1 eV, and the worst by 3.9 eV. Sorted afterwards, those with a face that is said to be made neutral by a partly filled plane, or with a warning of a field, did no better than predicting no change, and those with a gap of over 6 eV were about 1.2 eV off. The work and the dipole are unchecked. About a fifth of the library was added after this comparison: most of its magnets, ordered alloys and semimetals, every crystal of over 24 atoms, and those with Pr, Nd or a noble gas.", "properties": {"valence offset": {"bar": "missed, with a mean error in a change of 0.92 eV, against a bar of 0.35 and 1.76 for predicting no change", "least_change_taken_as_resolved": "0.95 eV"}, "conduction offset": {"bar": "missed, with a mean error in a change of 0.70 eV, against a bar of 0.35 and 1.42 for predicting no change", "least_change_taken_as_resolved": "0.95 eV"}}}, "warnings": ["Nothing tests how far the two crystals would react in time, or whether this interface could be grown. Other faces, endings or oxygen contents can give very different values."], "caution": "Some of these results are doubtful; see the notes after them.", "substrate": {"formula": "Cu2MgSiS4", "space_group": "Pmn2_1", "lattice_lengths_A": [7.507, 6.385, 6.154], "face": "(110)", "cells_in_the_ending": 1, "outer_planes_before_relaxing": "MgS, CuS at 0.4 Å, CuS at 1.2 Å, SiS at 1.7 Å", "on_the_relaxed_bare_face": "each element's outermost atom lies at a depth of 0.0 Å for S, 0.8 Å for Mg, 0.9 Å for Cu and 1.6 Å for Si", "hse06_gap_eV": 3.11, "r2scan_rvv10_gap_without_spin_orbit_coupling_eV": 2.24, "spin_orbit_coupling_included": true, "bare_ionisation_energy_eV": 5.81, "bare_electron_affinity_eV": 2.71}, "film": {"formula": "PtO2", "space_group": "Pnnm", "lattice_lengths_A": [4.501, 4.525, 3.154], "face": "(110)", "cells_in_the_ending": 1, "outer_planes_before_relaxing": "O, O at 0.9 Å, Pt₂ at 1.2 Å, O at 1.5 Å", "on_the_relaxed_bare_face": "each element's outermost atom lies at a depth of 0.0 Å for O and 1.2 Å for Pt", "note": "The lattice lengths are the unstrained crystal's, and the bare levels the strained film's.", "hse06_gap_eV": 2.11, "r2scan_rvv10_gap_without_spin_orbit_coupling_eV": 0.87, "spin_orbit_coupling_included": true, "bare_ionisation_energy_eV": 8.05, "bare_electron_affinity_eV": 5.94}, "fit": "3 cells of PtO₂(110) on 1 of Cu₂MgSiS₄(110), with [1-10] along [001], in 60.6 Å² and 190 atoms; the film is strained by +4.2% and −3.6% in the plane and −0.4% along its normal", "values": {"valence_offset_eV": -0.35, "conduction_offset_eV": -1.35, "work_of_separation_J_per_m2": 1.46, "shortest_distance_across_A": 1.88, "interface_dipole_eV": 1.89, "alignment": "staggered (type II), with the lower conduction edge in PtO₂ and the higher valence edge in Cu₂MgSiS₄"}, "standard_errors": {}, "definitions": {"valence_offset_eV": "The film's valence edge less the substrate's.", "conduction_offset_eV": "The film's conduction edge less the substrate's.", "work_of_separation_J_per_m2": "The energy to part the interface into two relaxed slabs, with the film still strained.", "shortest_distance_across_A": "The shortest distance between an atom of the substrate and one of the film.", "interface_dipole_eV": "How far joining raises the film's levels against the substrate's, from where a common vacuum level puts them."}, "search": ["the learned potential PET-MAD, with D3's dispersion, relaxed 32 placings, and has a work of separation of 1.35 J/m² for this one", "Cu₂MgSiS₄ ends, before relaxing and in one cell of its face, in MgS, CuS at 0.4 Å, CuS at 1.2 Å, SiS at 1.7 Å", "PtO₂ ends, before relaxing and in one cell of its face, in O, O at 0.9 Å, Pt₂ at 1.2 Å, O at 1.5 Å"], "other_endings": [], "bonding": "shortest distance across 1.88 Å (O–Mg, the film's atom first); contacts within 1.17 times their covalent radii and 0.7 Å of both atoms' shortest: O–Mg 1.6 per nm² at 1.88 Å, O–Cu 3.3 per nm² at 1.89–1.98 Å, Pt–S 3.3 per nm² at 2.32–2.46 Å, Pt–Cu 1.6 per nm² at 2.51 Å", "structure": {"cell_A": [[6.154, 0.0, 0.0], [0.0, 9.855, 0.0], [0.0, 0.0, 56.0]], "symbols": "Mg S Cu S Cu S Si S S Si S Cu S Cu S Mg Mg S Cu S Cu S Si S S Si S Cu S Cu S Mg Mg S Cu S Cu S Si S S Si S Cu S Cu S Mg Mg S Cu S Cu S Si S S Si S Cu S Cu S Mg O O Pt Pt O O O O Pt Pt O O O O Pt Pt O O O O Pt Pt O O O O Pt Pt O O O O Pt Pt O O O O Pt Pt O O O O Pt Pt O O O O Pt Pt O O O O Pt Pt O O O O Pt Pt O O O O Pt Pt O O O O Pt Pt O O O O Pt Pt O O O O Pt Pt O O O O Pt Pt O O O O Pt Pt O O O O Pt Pt O O O O Pt Pt O O O O Pt Pt O O O O Pt Pt O O", "substrate_atoms": 64, "positions_from_the_learned_potential_A": [[5.86, 2.69, 8.36], [3.65, 2.24, 7.59], [2.94, 4.13, 8.53], [0.83, 4.79, 8.11], [5.84, 8.84, 9.39], [3.76, 8.83, 8.72], [3.1, 0.91, 9.17], [0.94, 0.84, 9.24], [4.08, 5.45, 9.92], [0.08, 5.38, 10.0], [0.88, 7.3, 10.42], [3.18, 7.52, 10.46], [3.84, 1.63, 11.09], [6.13, 1.81, 11.11], [0.67, 3.97, 11.54], [3.13, 3.94, 11.6], [0.04, 8.14, 12.55], [3.76, 8.08, 12.59], [3.07, 0.38, 12.89], [0.8, 0.58, 12.93], [6.15, 4.71, 13.6], [3.88, 4.77, 13.79], [3.12, 6.75, 14.13], [0.99, 6.68, 14.21], [4.06, 1.3, 14.74], [0.05, 1.23, 14.82], [0.8, 3.2, 15.16], [3.07, 3.27, 15.35], [3.88, 7.39, 16.02], [6.15, 7.59, 16.06], [0.69, 9.76, 16.38], [3.14, 9.7, 16.45], [0.06, 3.99, 17.36], [3.76, 3.93, 17.44], [3.07, 6.1, 17.76], [0.8, 6.3, 17.79], [6.15, 0.57, 18.46], [3.88, 0.64, 18.66], [3.12, 2.61, 18.99], [0.99, 2.54, 19.07], [4.06, 7.01, 19.6], [0.05, 6.94, 19.69], [0.8, 8.92, 20.02], [3.07, 8.98, 20.21], [3.88, 3.26, 20.88], [6.15, 3.46, 20.92], [0.71, 5.65, 21.3], [3.19, 5.56, 21.38], [0.08, 9.83, 22.51], [3.78, 9.76, 22.04], [3.23, 2.02, 22.72], [0.96, 2.35, 22.78], [0.28, 6.28, 23.67], [4.13, 6.34, 23.56], [3.46, 8.35, 23.63], [1.37, 8.27, 24.05], [4.29, 3.15, 24.39], [0.25, 3.03, 24.72], [1.06, 4.89, 25.48], [3.34, 4.93, 25.43], [4.77, 9.52, 24.77], [0.08, 8.32, 25.96], [0.95, 1.38, 25.88], [3.32, 1.35, 25.77], [4.23, 8.13, 48.41], [0.23, 9.78, 47.64], [1.36, 8.13, 47.27], [4.44, 9.78, 47.26], [2.51, 9.78, 47.05], [4.69, 8.13, 46.05], [1.09, 8.13, 45.26], [3.28, 9.77, 44.38], [4.42, 8.13, 44.08], [1.35, 9.77, 44.08], [5.56, 9.77, 43.78], [1.61, 8.13, 42.9], [4.17, 8.12, 42.09], [0.22, 9.78, 41.22], [1.36, 8.13, 40.9], [4.44, 9.77, 40.9], [2.5, 9.77, 40.59], [4.71, 8.13, 39.72], [1.1, 8.12, 38.91], [3.31, 9.78, 38.05], [4.45, 8.13, 37.73], [1.38, 9.77, 37.73], [5.59, 9.77, 37.41], [1.65, 8.13, 36.54], [4.2, 8.12, 35.73], [0.25, 9.78, 34.87], [1.39, 8.13, 34.55], [4.47, 9.77, 34.55], [2.53, 9.77, 34.24], [4.74, 8.13, 33.37], [1.14, 8.12, 32.56], [3.32, 9.77, 31.68], [4.46, 8.12, 31.39], [1.39, 9.76, 31.38], [5.6, 9.77, 31.1], [1.62, 8.12, 30.22], [4.15, 8.11, 29.43], [0.22, 9.75, 28.56], [1.34, 8.11, 28.09], [4.43, 9.76, 28.28], [2.5, 9.78, 27.72], [4.66, 8.1, 27.06], [4.23, 1.56, 48.41], [0.23, 3.21, 47.64], [1.36, 1.56, 47.27], [4.44, 3.21, 47.26], [2.51, 3.21, 47.05], [4.69, 1.56, 46.05], [1.09, 1.56, 45.26], [3.28, 3.2, 44.38], [4.42, 1.56, 44.08], [1.35, 3.2, 44.08], [5.56, 3.2, 43.78], [1.61, 1.56, 42.9], [4.17, 1.55, 42.09], [0.22, 3.21, 41.22], [1.36, 1.56, 40.9], [4.44, 3.2, 40.9], [2.5, 3.2, 40.59], [4.71, 1.56, 39.72], [1.1, 1.55, 38.91], [3.31, 3.21, 38.05], [4.45, 1.56, 37.73], [1.38, 3.2, 37.73], [5.59, 3.2, 37.41], [1.65, 1.56, 36.54], [4.2, 1.55, 35.73], [0.25, 3.21, 34.87], [1.39, 1.56, 34.55], [4.47, 3.2, 34.55], [2.53, 3.2, 34.24], [4.74, 1.56, 33.37], [1.14, 1.55, 32.56], [3.31, 3.2, 31.67], [4.46, 1.56, 31.4], [1.38, 3.2, 31.36], [5.6, 3.2, 31.09], [1.62, 1.56, 30.18], [4.14, 1.55, 29.45], [0.18, 3.22, 28.53], [1.3, 1.56, 28.17], [4.4, 3.21, 28.25], [2.47, 3.19, 27.74], [4.62, 1.56, 27.12], [4.23, 4.85, 48.41], [0.23, 6.49, 47.64], [1.36, 4.85, 47.27], [4.44, 6.49, 47.26], [2.51, 6.49, 47.05], [4.69, 4.85, 46.05], [1.09, 4.85, 45.26], [3.28, 6.49, 44.38], [4.42, 4.85, 44.08], [1.35, 6.49, 44.08], [5.56, 6.49, 43.78], [1.61, 4.85, 42.9], [4.17, 4.84, 42.09], [0.22, 6.49, 41.22], [1.36, 4.84, 40.9], [4.44, 6.49, 40.9], [2.5, 6.48, 40.59], [4.71, 4.85, 39.72], [1.1, 4.84, 38.91], [3.31, 6.49, 38.05], [4.45, 4.84, 37.73], [1.38, 6.49, 37.73], [5.59, 6.48, 37.41], [1.65, 4.85, 36.54], [4.2, 4.84, 35.73], [0.25, 6.49, 34.87], [1.39, 4.84, 34.55], [4.47, 6.49, 34.55], [2.53, 6.48, 34.24], [4.74, 4.85, 33.37], [1.14, 4.84, 32.56], [3.32, 6.48, 31.68], [4.46, 4.84, 31.38], [1.39, 6.49, 31.37], [5.6, 6.49, 31.08], [1.6, 4.85, 30.13], [4.14, 4.85, 29.42], [0.2, 6.48, 28.49], [1.31, 4.85, 28.08], [4.42, 6.48, 28.22], [2.49, 6.49, 27.69], [4.53, 4.85, 27.0]], "relaxed_positions_A": [[5.86, 2.69, 8.36], [3.65, 2.24, 7.59], [2.94, 4.13, 8.53], [0.83, 4.79, 8.11], [5.84, 8.84, 9.39], [3.76, 8.83, 8.72], [3.1, 0.91, 9.17], [0.94, 0.84, 9.24], [4.08, 5.45, 9.92], [0.08, 5.38, 10.0], [0.88, 7.3, 10.42], [3.18, 7.52, 10.46], [3.84, 1.63, 11.09], [6.13, 1.81, 11.11], [0.67, 3.97, 11.54], [3.13, 3.94, 11.6], [0.04, 8.14, 12.55], [3.76, 8.08, 12.59], [3.07, 0.38, 12.89], [0.8, 0.58, 12.93], [6.15, 4.71, 13.6], [3.88, 4.77, 13.79], [3.12, 6.75, 14.13], [0.99, 6.68, 14.21], [4.06, 1.3, 14.74], [0.05, 1.23, 14.82], [0.8, 3.2, 15.16], [3.07, 3.27, 15.35], [3.88, 7.39, 16.02], [6.15, 7.59, 16.06], [0.69, 9.76, 16.38], [3.14, 9.7, 16.45], [0.06, 3.99, 17.36], [3.76, 3.93, 17.44], [3.07, 6.1, 17.76], [0.8, 6.3, 17.79], [6.15, 0.57, 18.46], [3.88, 0.64, 18.66], [3.12, 2.61, 18.99], [0.99, 2.54, 19.07], [4.06, 7.01, 19.6], [0.05, 6.94, 19.69], [0.8, 8.92, 20.02], [3.07, 8.98, 20.21], [3.88, 3.26, 20.88], [6.15, 3.46, 20.92], [0.75, 5.62, 21.24], [3.22, 5.57, 21.38], [0.06, 9.88, 22.55], [3.74, 9.76, 22.07], [3.21, 2.04, 22.71], [0.98, 2.4, 22.84], [0.16, 6.63, 23.18], [4.1, 6.37, 23.57], [3.44, 8.38, 23.68], [1.32, 8.28, 24.11], [4.35, 3.2, 24.36], [0.29, 3.04, 24.82], [1.1, 4.88, 25.68], [3.33, 4.87, 25.49], [4.74, 9.54, 24.84], [0.08, 8.3, 26.02], [0.97, 1.34, 25.93], [3.35, 1.48, 25.77], [4.16, 8.11, 48.44], [0.16, 9.75, 47.67], [1.3, 8.11, 47.3], [4.38, 9.75, 47.29], [2.44, 9.75, 47.08], [4.62, 8.11, 46.07], [1.03, 8.11, 45.28], [3.21, 9.75, 44.41], [4.36, 8.1, 44.11], [1.28, 9.75, 44.1], [5.5, 9.75, 43.81], [1.55, 8.11, 42.92], [4.1, 8.1, 42.11], [0.15, 9.75, 41.25], [1.29, 8.1, 40.93], [4.37, 9.75, 40.93], [2.44, 9.74, 40.62], [4.64, 8.11, 39.74], [1.04, 8.1, 38.94], [3.24, 9.75, 38.07], [4.39, 8.1, 37.75], [1.31, 9.75, 37.75], [5.53, 9.74, 37.44], [1.58, 8.11, 36.57], [4.13, 8.1, 35.76], [0.18, 9.75, 34.9], [1.32, 8.1, 34.58], [4.4, 9.75, 34.58], [2.47, 9.74, 34.26], [4.67, 8.11, 33.39], [1.07, 8.1, 32.58], [3.28, 9.74, 31.73], [4.41, 8.1, 31.42], [1.34, 9.74, 31.41], [5.55, 9.74, 31.12], [1.65, 8.1, 30.26], [4.15, 8.09, 29.45], [0.22, 9.72, 28.62], [1.34, 8.07, 28.18], [4.44, 9.73, 28.31], [2.5, 9.72, 27.81], [4.69, 8.06, 27.09], [4.16, 1.54, 48.44], [0.16, 3.18, 47.67], [1.3, 1.54, 47.3], [4.38, 3.18, 47.29], [2.44, 3.18, 47.08], [4.62, 1.54, 46.07], [1.03, 1.54, 45.28], [3.21, 3.18, 44.41], [4.36, 1.53, 44.11], [1.28, 3.18, 44.1], [5.5, 3.18, 43.81], [1.55, 1.54, 42.92], [4.1, 1.53, 42.11], [0.15, 3.18, 41.25], [1.29, 1.53, 40.93], [4.37, 3.18, 40.93], [2.44, 3.17, 40.62], [4.64, 1.54, 39.74], [1.04, 1.53, 38.94], [3.24, 3.18, 38.07], [4.39, 1.53, 37.75], [1.31, 3.18, 37.75], [5.53, 3.17, 37.44], [1.58, 1.54, 36.57], [4.13, 1.53, 35.76], [0.18, 3.18, 34.9], [1.32, 1.53, 34.58], [4.4, 3.18, 34.58], [2.47, 3.17, 34.26], [4.67, 1.54, 33.39], [1.07, 1.53, 32.58], [3.27, 3.18, 31.72], [4.41, 1.53, 31.42], [1.34, 3.18, 31.4], [5.55, 3.17, 31.1], [1.61, 1.53, 30.23], [4.12, 1.52, 29.46], [0.2, 3.18, 28.59], [1.3, 1.52, 28.22], [4.41, 3.18, 28.29], [2.48, 3.14, 27.81], [4.63, 1.54, 27.15], [4.16, 4.82, 48.44], [0.16, 6.46, 47.67], [1.3, 4.82, 47.3], [4.38, 6.46, 47.29], [2.44, 6.46, 47.08], [4.62, 4.82, 46.07], [1.03, 4.82, 45.28], [3.21, 6.46, 44.41], [4.36, 4.82, 44.11], [1.28, 6.46, 44.1], [5.5, 6.46, 43.81], [1.55, 4.82, 42.92], [4.1, 4.81, 42.11], [0.15, 6.47, 41.25], [1.29, 4.82, 40.93], [4.37, 6.46, 40.93], [2.44, 6.46, 40.62], [4.64, 4.82, 39.74], [1.04, 4.81, 38.94], [3.24, 6.47, 38.07], [4.39, 4.82, 37.75], [1.31, 6.46, 37.75], [5.53, 6.46, 37.44], [1.58, 4.82, 36.57], [4.13, 4.81, 35.76], [0.18, 6.47, 34.9], [1.32, 4.82, 34.58], [4.4, 6.46, 34.58], [2.47, 6.46, 34.26], [4.67, 4.82, 33.39], [1.07, 4.81, 32.58], [3.28, 6.46, 31.72], [4.41, 4.82, 31.41], [1.34, 6.46, 31.4], [5.55, 6.46, 31.1], [1.59, 4.82, 30.19], [4.1, 4.81, 29.44], [0.21, 6.43, 28.56], [1.32, 4.8, 28.13], [4.43, 6.44, 28.27], [2.49, 6.46, 27.77], [4.54, 4.82, 27.04]], "largest_force_eV_per_A": 0.024}, "notes_on_the_results": {"warnings": ["Alone, the slab of PtO₂ has states deep in its gap, as a face that isn't fully reconstructed does. Its bare levels, the dipole and the work may therefore be far from a real surface's, and so may the line-up where the crystals hardly bond.", "The joined cell has next to no gap in r²SCAN, so the offsets depend on how the states there are filled.", "The joined cell has rearranged, moving an atom of S in Cu₂MgSiS₄ by 1.4 Å, and another search could end elsewhere."]}, "run_times": ["structure search with the learned potential PET-MAD and D3 (190 atoms): 676 s on 16 vCPUs (Intel Xeon).", "r²SCAN+rVV10 potentials and edges of a bulk crystal in our DFT code, 2 runs (6 to 16 atoms): 5 to 19 s each on 16 vCPUs (AMD EPYC, Intel Xeon).", "HSE06 band edges of a bulk crystal in our DFT code, 2 runs (6 to 16 atoms): 6 to 22 s each on 16 vCPUs (AMD EPYC, Intel Xeon).", "r²SCAN+rVV10 relaxation of a slab in our DFT code, 3 runs (64 to 190 atoms): 78 to 882 s each on 16 vCPUs (Intel Xeon).", "r²SCAN+rVV10 single point of a slab in our DFT code, 3 runs (64 to 190 atoms): 18 to 290 s each on 16 vCPUs (AMD EPYC, Intel Xeon)."]}